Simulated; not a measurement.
{"material": "Cc Cu₂GeSe₃(010) on Fm-3m AgCl(110)", "family": "junctions of semiconductors and insulators", "design": {"substrate": "AgCl", "film": "Cu2GeSe3", "fit": 1}, "method": "One abrupt interface between two stoichiometric slabs in vacuum, at 0 K, with the film strained to the substrate. Indices are on the axes of each space group's standard setting. Each crystal was relaxed beforehand in r²SCAN+rVV10 in VASP. The learned potential PET-MAD ranked its faces and endings, and with D3 chose the arrangement, and but for magnetic metals and some other magnets set the film's thinning and inner displacements and each slab's far face, which DFT holds as they are. r²SCAN+rVV10 in our DFT code (PAW, 480 eV, dipole correction) relaxed up to 6 Å on each side of the interface, and the same atoms of each slab alone, for up to three pairs of endings. The values are those of the pair with the highest work of separation less the cost of its two cuts, which is the potential's less what the bare slabs gain in DFT. Band edges are those of the unstrained bulk crystals in HSE06, plus any spin–orbit shift from r²SCAN in VASP, lined up by the atoms' potentials in each slab's middle, and followed to the interface along any field there.", "check_against_measurements": {"summary": "The valence offsets were compared with published measurements on 103 pairs, whatever face was measured, and the conduction offsets on 40, many of them derived from measured gaps. They were 0.91 and 0.93 eV off (root mean square). Half of the valence offsets were within 0.38 eV, but 19 missed by over 1 eV, and the worst by 3.9 eV. Sorted afterwards, those with a face that is said to be made neutral by a partly filled plane, or with a warning of a field, did no better than predicting no change, and those with a gap of over 6 eV were about 1.2 eV off. The work and the dipole are unchecked. About a fifth of the library was added after this comparison: most of its magnets, ordered alloys and semimetals, every crystal of over 24 atoms, and those with Pr, Nd or a noble gas.", "properties": {"valence offset": {"bar": "missed, with a mean error in a change of 0.92 eV, against a bar of 0.35 and 1.76 for predicting no change", "least_change_taken_as_resolved": "0.95 eV"}, "conduction offset": {"bar": "missed, with a mean error in a change of 0.70 eV, against a bar of 0.35 and 1.42 for predicting no change", "least_change_taken_as_resolved": "0.95 eV"}}}, "known_limit": "Our DFT code often warns that a k-mesh, which is shifted off Γ, lacks the crystal's symmetry. For 107 bulk crystals with that warning, the HSE06 gaps were within 0.1 eV of VASP's. Its effect on the slabs is untested.", "warnings": ["Nothing tests how far the two crystals would react in time, or whether this interface could be grown. Other faces, endings or oxygen contents can give very different values."], "caution": "Some of these results are doubtful; see the notes after them.", "substrate": {"formula": "AgCl", "space_group": "Fm-3m", "lattice_lengths_A": [5.502, 5.502, 5.502], "face": "(110)", "cells_in_the_ending": 1, "outer_planes_before_relaxing": "AgCl, AgCl at 1.9 Å", "on_the_relaxed_bare_face": "each element's outermost atom lies at a depth of 0.0 Å for Cl and 0.7 Å for Ag", "hse06_gap_eV": 2.36, "r2scan_rvv10_gap_without_spin_orbit_coupling_eV": 1.42, "spin_orbit_coupling_included": true, "bare_ionisation_energy_eV": 6.99, "bare_electron_affinity_eV": 4.63}, "film": {"formula": "Cu2GeSe3", "space_group": "Cc", "lattice_lengths_A": [6.754, 11.783, 6.797], "face": "(010)", "cells_in_the_ending": 1, "outer_planes_before_relaxing": "CuGeSe₂, Cu₂Se₂ at 1.9 Å", "on_the_relaxed_bare_face": "each element's outermost atom lies at a depth of 0.0 Å for Se, 0.8 Å for Ge and 0.9 Å for Cu", "note": "The lattice lengths are the unstrained crystal's, and the bare levels the strained film's.", "hse06_gap_eV": 0.48, "r2scan_rvv10_gap_without_spin_orbit_coupling_eV": 0.08, "spin_orbit_coupling_included": true, "bare_ionisation_energy_eV": 5.32, "bare_electron_affinity_eV": 4.83}, "fit": "1 cell of Cu₂GeSe₃(010) on 2 of AgCl(110), with [001] along [1-1-2], in 42.8 Å² and 96 atoms; the film is strained by −0.2% and −1.1% in the plane and +0.5% along its normal", "values": {"valence_offset_eV": 1.51, "conduction_offset_eV": -0.36, "work_of_separation_J_per_m2": 0.76, "shortest_distance_across_A": 2.42, "interface_dipole_eV": -0.16, "alignment": "straddling (type I), with the lower conduction edge in Cu₂GeSe₃ and the higher valence edge in Cu₂GeSe₃"}, "standard_errors": {}, "definitions": {"valence_offset_eV": "The film's valence edge less the substrate's.", "conduction_offset_eV": "The film's conduction edge less the substrate's.", "work_of_separation_J_per_m2": "The energy to part the interface into two relaxed slabs, with the film still strained.", "shortest_distance_across_A": "The shortest distance between an atom of the substrate and one of the film.", "interface_dipole_eV": "How far joining raises the film's levels against the substrate's, from where a common vacuum level puts them."}, "search": ["the learned potential PET-MAD, with D3's dispersion, relaxed 32 placings, and has a work of separation of 0.76 J/m² for this one", "AgCl ends, before relaxing and in one cell of its face, in AgCl, AgCl at 1.9 Å", "Cu₂GeSe₃ ends, before relaxing and in one cell of its face, in CuGeSe₂, Cu₂Se₂ at 1.9 Å"], "other_endings": [], "bonding": "shortest distance across 2.42 Å (Ge–Cl, the film's atom first); contacts within 1.17 times their covalent radii and 0.7 Å of both atoms' shortest: Ge–Cl 2.3 per nm² at 2.42 Å, Cu–Cl 2.3 per nm² at 2.67 Å, Cu–Ag 2.3 per nm² at 2.75 Å, Se–Ag 9.3 per nm² at 2.78–2.88 Å, Ge–Ag 2.3 per nm² at 3.03 Å", "structure": {"cell_A": [[3.891, 5.502, 0.0], [-3.891, 5.502, 0.0], [0.0, 0.0, 60.48]], "symbols": "Ag Cl Ag Cl Ag Cl Ag Cl Ag Cl Ag Cl Ag Cl Ag Cl Ag Cl Ag Cl Ag Cl Ag Cl Ag Cl Ag Cl Ag Cl Ag Cl Ag Cl Ag Cl Ag Cl Ag Cl Ag Cl Ag Cl Ag Cl Ag Cl Se Se Cu Ge Cu Se Se Cu Ge Cu Se Se Se Se Cu Ge Cu Se Se Cu Ge Cu Se Se Se Se Cu Ge Cu Se Se Cu Ge Cu Se Se Se Se Cu Ge Cu Se Se Cu Ge Cu Se Se", "substrate_atoms": 48, "positions_from_the_learned_potential_A": [[1.94, 2.77, 7.78], [-1.94, 5.52, 7.46], [0.01, 0.02, 9.35], [-0.0, 2.77, 9.58], [1.94, 2.75, 11.53], [-1.94, 5.51, 11.44], [0.0, 0.0, 13.43], [0.0, 2.75, 13.43], [1.95, 2.75, 15.37], [-1.95, 5.5, 15.37], [0.0, 0.0, 17.32], [0.0, 2.75, 17.32], [1.95, 2.75, 19.26], [-1.95, 5.5, 19.26], [0.0, 0.0, 21.21], [0.0, 2.75, 21.21], [1.95, 2.75, 23.15], [-1.95, 5.5, 23.15], [-0.02, 10.9, 25.06], [0.0, 2.67, 25.2], [-1.91, 8.13, 27.1], [-1.97, 5.4, 27.03], [0.01, 10.64, 28.98], [0.04, 2.73, 29.25], [-1.95, 2.77, 7.78], [1.95, 5.52, 7.46], [0.01, 5.52, 9.35], [-0.0, 8.27, 9.58], [1.94, 8.25, 11.53], [1.95, 5.51, 11.44], [0.0, 5.5, 13.43], [-0.0, 8.25, 13.43], [-1.95, 2.75, 15.37], [1.95, 5.5, 15.37], [0.0, 5.5, 17.32], [-0.0, 8.25, 17.32], [-1.95, 2.75, 19.26], [1.95, 5.5, 19.26], [0.0, 5.5, 21.21], [-0.0, 8.25, 21.21], [-1.95, 2.75, 23.15], [1.95, 5.5, 23.15], [-0.01, 5.41, 25.07], [0.01, 8.17, 25.08], [1.96, 8.11, 27.09], [1.93, 5.37, 27.04], [-0.05, 5.34, 28.98], [0.04, 8.07, 28.95], [-0.03, 8.34, 52.92], [0.01, 2.89, 53.02], [-1.94, 3.83, 52.1], [1.93, 3.9, 52.23], [-0.01, 1.73, 50.91], [1.98, 5.73, 50.78], [-1.96, 5.76, 50.75], [0.03, 7.13, 50.83], [-1.85, 4.38, 48.85], [1.86, 4.36, 48.82], [-0.02, 8.5, 48.82], [-0.02, 2.9, 48.81], [1.94, 5.64, 46.81], [-1.98, 5.76, 46.81], [-0.09, 1.63, 46.8], [0.1, 7.11, 46.78], [-1.94, 4.34, 44.89], [0.01, 8.48, 44.86], [0.0, 2.98, 44.85], [1.95, 4.34, 44.82], [0.1, 1.61, 42.92], [-0.09, 7.13, 42.91], [1.91, 5.76, 42.89], [-1.95, 5.64, 42.89], [-0.0, 8.4, 40.89], [-0.04, 3.01, 40.89], [-2.04, 4.38, 40.88], [2.04, 4.36, 40.86], [0.0, 1.59, 38.97], [1.95, 5.73, 38.94], [-1.94, 5.73, 38.93], [0.0, 7.09, 38.9], [-1.85, 4.36, 37.0], [1.86, 4.38, 36.99], [-0.03, 8.51, 36.97], [-0.0, 2.89, 36.97], [1.97, 5.66, 35.0], [-1.98, 5.77, 34.98], [-0.08, 1.65, 34.95], [0.11, 7.11, 34.93], [-1.98, 4.34, 33.05], [-0.0, 8.46, 33.0], [0.02, 3.08, 33.06], [2.0, 4.39, 33.0], [0.01, 1.53, 31.3], [0.03, 6.88, 31.22], [2.03, 5.62, 30.97], [-2.0, 5.63, 31.04]], "relaxed_positions_A": [[1.94, 2.77, 7.78], [-1.94, 5.52, 7.46], [0.01, 0.02, 9.35], [-0.0, 2.77, 9.58], [1.94, 2.75, 11.53], [-1.94, 5.51, 11.44], [0.0, 0.0, 13.43], [0.0, 2.75, 13.43], [1.95, 2.75, 15.37], [-1.95, 5.5, 15.37], [0.0, 0.0, 17.32], [0.0, 2.75, 17.32], [1.95, 2.75, 19.26], [-1.95, 5.5, 19.26], [0.0, 0.0, 21.21], [0.0, 2.75, 21.21], [1.95, 2.75, 23.15], [-1.95, 5.5, 23.15], [-0.01, 10.93, 25.08], [-0.0, 2.69, 25.18], [-1.95, 8.12, 27.09], [-1.97, 5.38, 27.01], [0.01, 10.63, 28.97], [0.04, 2.76, 29.23], [-1.95, 2.77, 7.78], [1.95, 5.52, 7.46], [0.01, 5.52, 9.35], [-0.0, 8.27, 9.58], [1.94, 8.25, 11.53], [1.95, 5.51, 11.44], [0.0, 5.5, 13.43], [0.0, 8.25, 13.43], [-1.95, 2.75, 15.37], [1.95, 5.5, 15.37], [0.0, 5.5, 17.32], [0.0, 8.25, 17.32], [-1.95, 2.75, 19.26], [1.95, 5.5, 19.26], [0.0, 5.5, 21.21], [0.0, 8.25, 21.21], [-1.95, 2.75, 23.15], [1.95, 5.5, 23.15], [-0.01, 5.45, 25.09], [0.0, 8.19, 25.06], [1.99, 8.1, 27.1], [1.94, 5.37, 27.0], [-0.03, 5.36, 28.96], [0.02, 8.05, 28.88], [-0.01, 8.36, 52.92], [0.02, 2.92, 53.02], [-1.93, 3.86, 52.1], [1.94, 3.92, 52.23], [-0.0, 1.76, 50.91], [1.99, 5.75, 50.78], [-1.95, 5.78, 50.75], [0.04, 7.16, 50.83], [-1.84, 4.41, 48.85], [1.87, 4.39, 48.82], [-0.01, 8.52, 48.82], [-0.01, 2.92, 48.81], [1.95, 5.67, 46.81], [-1.97, 5.79, 46.81], [-0.08, 1.65, 46.8], [0.11, 7.13, 46.78], [-1.93, 4.37, 44.89], [0.02, 8.5, 44.86], [0.02, 3.0, 44.85], [1.96, 4.36, 44.82], [0.11, 1.63, 42.92], [-0.08, 7.15, 42.91], [1.92, 5.78, 42.89], [-1.94, 5.67, 42.89], [0.01, 8.42, 40.89], [-0.03, 3.04, 40.89], [-2.02, 4.4, 40.88], [2.05, 4.38, 40.86], [0.02, 1.61, 38.97], [1.96, 5.75, 38.94], [-1.93, 5.76, 38.93], [0.01, 7.12, 38.9], [-1.84, 4.38, 37.0], [1.87, 4.4, 36.99], [-0.02, 8.53, 36.97], [0.01, 2.92, 36.97], [1.97, 5.67, 34.99], [-1.97, 5.78, 34.97], [-0.06, 1.65, 34.97], [0.12, 7.13, 34.94], [-1.96, 4.35, 33.05], [-0.0, 8.48, 33.0], [0.03, 3.08, 33.08], [1.99, 4.4, 32.99], [-0.0, 1.54, 31.31], [0.01, 6.86, 31.27], [2.02, 5.63, 30.96], [-2.01, 5.63, 31.02]], "largest_force_eV_per_A": 0.043}, "notes_on_the_results": {"warnings": ["Alone, the slab of AgCl has rearranged, moving an atom of Ag by 1.5 Å. Its bare levels are that slab's, and the work is measured against it."]}, "run_times": ["structure search with the learned potential PET-MAD and D3 (96 atoms): 175 s on 16 vCPUs (AMD EPYC).", "r²SCAN+rVV10 potentials and edges of a bulk crystal in our DFT code, 2 runs (2 to 12 atoms): 7 to 21 s each on 16 vCPUs (AMD EPYC, Intel Xeon).", "HSE06 band edges of a bulk crystal in our DFT code, 2 runs (2 to 12 atoms): 9 to 28 s each on 16 vCPUs (AMD EPYC, Intel Xeon).", "r²SCAN+rVV10 relaxation of a slab in our DFT code, 3 runs (48 to 96 atoms): 43 to 294 s each on 16 vCPUs (AMD EPYC).", "r²SCAN+rVV10 single point of a slab in our DFT code, 3 runs (48 to 96 atoms): 39 to 264 s each on 16 vCPUs (AMD EPYC)."]}